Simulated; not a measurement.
{"series": "Adsorption of OHx on a free monolayer of WSe₂", "what_changes": "the number of H", "about": "These values are gathered from the members' own records, and the series may have further members that aren't given here. A pair of members is compared in the methods that have both. The methods disagree on it if two put it in opposite orders, each by more than any stated margin, and it's otherwise too close to tell if one is within that margin. Signs are counted likewise. A percentage is null where the mean size is within the margin. Agreement between methods doesn't show that they're right.", "quantities": [{"quantity": "adsorption energy, in eV", "methods_and_checks": ["Plane-wave PAW DFT, with one adsorbate in a periodic slab's cell. A learned potential proposed the poses, r²SCAN+rVV10 relaxed the best, and the other functionals took its lowest structure, which they relaxed again on metals and left as it was elsewhere, so another form may be lower in them. Each value is for the lowest structure found in which the adsorbate stays whole, counted from the clean slab and the free adsorbate, and is negative for binding. A member that reacted in every start, or in effect in its lowest structure, is missing. Reactions weren't searched for and no barrier was calculated, so a member with no remark on a lower product may be only metastable too. Members can also differ in their cell, as each one's coverage shows, and unlike surfaces in their slab's thickness and in how fully they're ended."], "members": [{"member": "O", "note": "0.7 per nm²; O bonded to the surface's W at 1.99 Å, reaching below the outermost atoms; its class is unchecked against measurements", "r²SCAN+rVV10": -3.16, "rev-vdW-DF2": -3.51, "RPBE-D3": -2.66, "HSE06-D3": -2.73, "ωB97M-V": -2.88}, {"member": "OH", "note": "0.7 per nm²; O bonded to the surface's Se at 2.17 Å; its class is unchecked against measurements", "r²SCAN+rVV10": -0.54, "rev-vdW-DF2": -0.81, "RPBE-D3": -0.61, "HSE06-D3": -0.42, "ωB97M-V": -0.27}, {"member": "H2O", "note": "0.7 per nm²; no bond to the surface; its class is unchecked against measurements", "r²SCAN+rVV10": -0.14, "rev-vdW-DF2": -0.12, "RPBE-D3": -0.15, "HSE06-D3": -0.17, "ωB97M-V": -0.14}], "agreement": {"margin": 0.05, "all methods": {"on_each_member's_sign": {"agree": 3, "disagree": 0}, "on_each_pair's_order": {"agree": 3, "disagree": 0}}, "rev-vdW-DF2 against r²SCAN+rVV10": {"on_each_member's_sign": {"agree": 3, "disagree": 0}, "on_each_pair's_order": {"agree": 3, "disagree": 0}, "mean_difference": -0.2, "mean_absolute_difference_as_percent_of_the_mean_size": 16.7, "mean_absolute_difference_in_changes_between_members_as_percent_of_their_mean_size": 12.3}, "RPBE-D3 against r²SCAN+rVV10": {"on_each_member's_sign": {"agree": 3, "disagree": 0}, "on_each_pair's_order": {"agree": 3, "disagree": 0}, "mean_difference": 0.14, "mean_absolute_difference_as_percent_of_the_mean_size": 15.1, "mean_absolute_difference_in_changes_between_members_as_percent_of_their_mean_size": 18.9}, "HSE06-D3 against r²SCAN+rVV10": {"on_each_member's_sign": {"agree": 3, "disagree": 0}, "on_each_pair's_order": {"agree": 3, "disagree": 0}, "mean_difference": 0.173, "mean_absolute_difference_as_percent_of_the_mean_size": 15.1, "mean_absolute_difference_in_changes_between_members_as_percent_of_their_mean_size": 15.2}, "ωB97M-V against r²SCAN+rVV10": {"on_each_member's_sign": {"agree": 3, "disagree": 0}, "on_each_pair's_order": {"agree": 3, "disagree": 0}, "mean_difference": 0.183, "mean_absolute_difference_as_percent_of_the_mean_size": 14.3, "mean_absolute_difference_in_changes_between_members_as_percent_of_their_mean_size": 9.3}}}]}